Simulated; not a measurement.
{"series": "Adsorption of the compounds MH4 on a free monolayer of MoS₂, with one top S in 16 missing", "what_changes": "the central atom M", "about": "These values are gathered from the members' own records, and the series may have further members that aren't given here. A pair of members is compared in the methods that have both. The methods disagree on it if two put it in opposite orders, each by more than any stated margin, and it's otherwise too close to tell if one is within that margin. Signs are counted likewise. A percentage is null where the mean size is within the margin. Agreement between methods doesn't show that they're right.", "quantities": [{"quantity": "adsorption energy, in eV", "methods_and_checks": ["Plane-wave PAW DFT, with one adsorbate in a periodic slab's cell. A learned potential proposed the poses, r²SCAN+rVV10 relaxed the best, and the other functionals took its lowest structure, which they relaxed again on metals and left as it was elsewhere, so another form may be lower in them. Each value is for the lowest structure found in which the adsorbate stays whole, counted from the clean slab and the free adsorbate, and is negative for binding. A member that reacted in every start, or in effect in its lowest structure, is missing. Reactions weren't searched for and no barrier was calculated, so a member with no remark on a lower product may be only metastable too. Members can also differ in their cell, as each one's coverage shows, and unlike surfaces in their slab's thickness and in how fully they're ended."], "members": [{"member": "CH4", "note": "0.7 per nm²; no bond to the surface; its class is unchecked against measurements", "r²SCAN+rVV10": -0.17, "rev-vdW-DF2": -0.16, "RPBE-D3": -0.2, "HSE06-D3": -0.24, "ωB97M-V": -0.21}, {"member": "SiH4", "note": "0.7 per nm²; no bond to the surface; its class is unchecked against measurements", "r²SCAN+rVV10": -0.18, "rev-vdW-DF2": -0.19, "RPBE-D3": -0.21, "HSE06-D3": -0.3, "ωB97M-V": -0.23}, {"member": "GeH4", "note": "0.7 per nm²; no bond to the surface; its class is unchecked against measurements", "r²SCAN+rVV10": -0.22, "rev-vdW-DF2": -0.22, "RPBE-D3": -0.27, "HSE06-D3": -0.37, "ωB97M-V": -0.28}], "agreement": {"margin": 0.05, "all methods": {"on_each_member's_sign": {"agree": 3, "disagree": 0}, "on_each_pair's_order": {"agree": 0, "disagree": 0, "too_close_to_tell": 3}}, "rev-vdW-DF2 against r²SCAN+rVV10": {"on_each_member's_sign": {"agree": 3, "disagree": 0}, "on_each_pair's_order": {"agree": 0, "disagree": 0, "too_close_to_tell": 3}, "mean_difference": 0.0, "mean_absolute_difference_as_percent_of_the_mean_size": 3.5, "mean_absolute_difference_in_changes_between_members_as_percent_of_their_mean_size": null}, "RPBE-D3 against r²SCAN+rVV10": {"on_each_member's_sign": {"agree": 3, "disagree": 0}, "on_each_pair's_order": {"agree": 0, "disagree": 0, "too_close_to_tell": 3}, "mean_difference": -0.0367, "mean_absolute_difference_as_percent_of_the_mean_size": 19.3, "mean_absolute_difference_in_changes_between_members_as_percent_of_their_mean_size": null}, "HSE06-D3 against r²SCAN+rVV10": {"on_each_member's_sign": {"agree": 3, "disagree": 0}, "on_each_pair's_order": {"agree": 0, "disagree": 0, "too_close_to_tell": 3}, "mean_difference": -0.113, "mean_absolute_difference_as_percent_of_the_mean_size": 59.6, "mean_absolute_difference_in_changes_between_members_as_percent_of_their_mean_size": null}, "ωB97M-V against r²SCAN+rVV10": {"on_each_member's_sign": {"agree": 3, "disagree": 0}, "on_each_pair's_order": {"agree": 0, "disagree": 0, "too_close_to_tell": 3}, "mean_difference": -0.05, "mean_absolute_difference_as_percent_of_the_mean_size": 26.3, "mean_absolute_difference_in_changes_between_members_as_percent_of_their_mean_size": null}}}]}